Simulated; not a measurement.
{"formula": "K3ScGe2O7", "space_group": "P6_3/mmc", "property": "band gap", "method": {"name": "HSE06, without phonons or spin–orbit coupling, but for the values that name the coupling", "program": "dft", "known_error": "In our tests on crystals other than halides to which it gave 4 to 6 eV, HSE06 missed 14 measured band gaps by 0.4 eV on average, nearly always too narrow, and 28 edges of absorption by as much, either way."}, "values": {"band_gap_eV": 4.88, "gap_type": "direct", "valence_top_at": "Γ", "conduction_bottom_at": "Γ", "least_direct_gap_eV": 4.88, "band_gap_with_spin_orbit_eV": 4.88}, "structure": {"cell": {"a": 5.767, "c": 14.32}, "sites": [["K", "2b", 0, 0, 0.25], ["K", "4f", "1/3", "2/3", 0.5879], ["Sc", "2a", 0, 0, 0], ["Ge", "4f", "1/3", "2/3", 0.1263], ["O", "2c", "1/3", "2/3", 0.25], ["O", "12k", 0.1676, 0.3352, 0.0897]], "relaxed_in": "r²SCAN", "starting_structure": "a guess, made by putting other elements into another crystal's structure, and relaxing or resizing it with learned potentials"}, "ground_state": {"method": "r²SCAN", "program": "dft", "energy_above_hull_meV_per_atom": 0, "band_gap_eV": 3.85, "magnetic_order": "none"}, "notes_on_the_results": {"notes": ["Spin–orbit coupling doesn't change the gap in r²SCAN on this structure, and so is taken not to change HSE06's."]}, "run_times": {"this_property": ["HSE06 single point with band energies (26 atoms, 32 k-points, bands at 2 k-points): 51 s on 16 vCPUs (Intel Xeon).", "r²SCAN+SOC single point with band energies (26 atoms, 32 k-points, with a search for the band edges over many further k-points): 20 s on 16 vCPUs (Intel Xeon).", "Together these used 19 vCPU-minutes.", "Of these, the runs added for a study of the band edges with spin–orbit coupling (methods run: r²SCAN+SOC) used 5.3 vCPU-minutes.", "A calculation may also rest on runs that weren't added for it."]}}